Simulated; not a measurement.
{"series": "Diffusion of As in place of Si, with one Si vacancy, along grain boundaries of NiSi (MnP type)", "what_changes": "the boundary", "about": "These values are gathered from the members' own records, and the series may have further members that aren't given here. A pair of members is compared in the methods that have both. The methods disagree on it if two put it in opposite orders, each by more than any stated margin, and it's otherwise too close to tell if one is within that margin. Signs are counted likewise. A percentage is null where the mean size is within the margin. Agreement between methods doesn't show that they're right.", "quantities": [{"quantity": "migration barrier in the easiest direction, in eV", "methods_and_checks": ["r²SCAN forms and saddles in the DFT code, from a learned potential's search, with the other methods as single points on those structures, scaled to their own lattices. They're at 0 K, with one defect in a small periodic cell. Each migration barrier counts from the lowest state in its own cell, so a boundary that binds the mover can have a higher one than the crystal and still carry more. A migration barrier leaves out the cost of forming the defect. Antisites weren't sought beside a guest, while one of the host's own defects stands for any small group that was found with that atom less or more. Too few measurements could be compared to pass or fail our migration barriers in conducting compounds. The mean error of r²SCAN was 1.56 eV for 3 loosely measured activation energies of guests in films of TiN (205% of their size, with all of ours too high). Such measurements disagree widely, and a film may have open gaps between its grains."], "members": [{"member": "(011) twin boundary", "r²SCAN": 1.44, "PBEsol": 1.38, "RPBE": 1.29}, {"member": "(101) twin boundary", "r²SCAN": 1.22, "PBEsol": 1.23, "RPBE": 1.1}, {"member": "(110) twin boundary", "r²SCAN": 2.01, "PBEsol": 2.01, "RPBE": 1.8}, {"member": "(111) twin boundary", "note": "At the boundary a lone Si vacancy's lowest route passes through antisites in r²SCAN. Those weren't sought systematically beside the guest, so the guest's barrier may be too high, and its values don't compare with that vacancy's.", "r²SCAN": 2.29, "PBEsol": 2.26, "RPBE": 2.07}], "agreement": {"margin": 0.05, "all methods": {"on_each_member's_sign": {"agree": 4, "disagree": 0}, "on_each_pair's_order": {"agree": 6, "disagree": 0}}, "PBEsol against r²SCAN": {"on_each_member's_sign": {"agree": 4, "disagree": 0}, "on_each_pair's_order": {"agree": 6, "disagree": 0}, "mean_difference": -0.02, "mean_absolute_difference_as_percent_of_the_mean_size": 1.4, "mean_absolute_difference_in_changes_between_members_as_percent_of_their_mean_size": 6.3}, "RPBE against r²SCAN": {"on_each_member's_sign": {"agree": 4, "disagree": 0}, "on_each_pair's_order": {"agree": 6, "disagree": 0}, "mean_difference": -0.175, "mean_absolute_difference_as_percent_of_the_mean_size": 10.1, "mean_absolute_difference_in_changes_between_members_as_percent_of_their_mean_size": 9.5}}}, {"quantity": "segregation energy of the lowest state, in eV (negative where it's bound)", "methods_and_checks": ["r²SCAN forms and saddles in the DFT code, from a learned potential's search, with the other methods as single points on those structures, scaled to their own lattices. They're at 0 K, with one defect in a small periodic cell. Each migration barrier counts from the lowest state in its own cell, so a boundary that binds the mover can have a higher one than the crystal and still carry more. A migration barrier leaves out the cost of forming the defect. Antisites weren't sought beside a guest, while one of the host's own defects stands for any small group that was found with that atom less or more. Too few measurements could be compared to pass or fail our migration barriers in conducting compounds. The mean error of r²SCAN was 1.56 eV for 3 loosely measured activation energies of guests in films of TiN (205% of their size, with all of ours too high). Such measurements disagree widely, and a film may have open gaps between its grains. "], "members": [{"member": "(011) twin boundary", "r²SCAN": -0.25, "PBEsol": -0.26, "RPBE": -0.23}, {"member": "(101) twin boundary", "r²SCAN": -0.05, "PBEsol": 0.01, "RPBE": -0.02}, {"member": "(110) twin boundary", "r²SCAN": -0.76, "PBEsol": -0.79, "RPBE": -0.69}, {"member": "(111) twin boundary", "note": "At the boundary a lone Si vacancy's lowest route passes through antisites in r²SCAN. Those weren't sought systematically beside the guest, so the guest's barrier may be too high, and its values don't compare with that vacancy's.", "r²SCAN": -0.64, "PBEsol": -0.96, "RPBE": -0.69}], "agreement": {"margin": 0.05, "all methods": {"on_each_member's_sign": {"agree": 3, "disagree": 0, "too_close_to_tell": 1}, "on_each_pair's_order": {"agree": 5, "disagree": 1}}, "PBEsol against r²SCAN": {"on_each_member's_sign": {"agree": 3, "disagree": 0, "too_close_to_tell": 1}, "on_each_pair's_order": {"agree": 5, "disagree": 1}, "mean_difference": -0.075, "mean_absolute_difference_as_percent_of_the_mean_size": 24.7, "mean_absolute_difference_in_changes_between_members_as_percent_of_their_mean_size": 46.0}, "RPBE against r²SCAN": {"on_each_member's_sign": {"agree": 3, "disagree": 0, "too_close_to_tell": 1}, "on_each_pair's_order": {"agree": 5, "disagree": 0, "too_close_to_tell": 1}, "mean_difference": 0.0175, "mean_absolute_difference_as_percent_of_the_mean_size": 10.0, "mean_absolute_difference_in_changes_between_members_as_percent_of_their_mean_size": 14.7}}}, {"quantity": "migration barrier in the easiest direction less the perfect crystal's, in eV", "methods_and_checks": ["r²SCAN forms and saddles in the DFT code, from a learned potential's search, with the other methods as single points on those structures, scaled to their own lattices. They're at 0 K, with one defect in a small periodic cell. Each migration barrier counts from the lowest state in its own cell, so a boundary that binds the mover can have a higher one than the crystal and still carry more. A migration barrier leaves out the cost of forming the defect. Antisites weren't sought beside a guest, while one of the host's own defects stands for any small group that was found with that atom less or more. Too few measurements could be compared to pass or fail our migration barriers in conducting compounds. The mean error of r²SCAN was 1.56 eV for 3 loosely measured activation energies of guests in films of TiN (205% of their size, with all of ours too high). Such measurements disagree widely, and a film may have open gaps between its grains."], "members": [{"member": "(011) twin boundary", "r²SCAN": -0.05, "PBEsol": -0.2, "RPBE": -0.09}, {"member": "(101) twin boundary", "r²SCAN": -0.27, "PBEsol": -0.35, "RPBE": -0.28}, {"member": "(110) twin boundary", "r²SCAN": 0.52, "PBEsol": 0.42, "RPBE": 0.41}, {"member": "(111) twin boundary", "note": "At the boundary a lone Si vacancy's lowest route passes through antisites in r²SCAN. Those weren't sought systematically beside the guest, so the guest's barrier may be too high, and its values don't compare with that vacancy's.", "r²SCAN": 0.8, "PBEsol": 0.68, "RPBE": 0.69}], "agreement": {"margin": 0.05, "all methods": {"on_each_member's_sign": {"agree": 3, "disagree": 0, "too_close_to_tell": 1}, "on_each_pair's_order": {"agree": 6, "disagree": 0}}, "PBEsol against r²SCAN": {"on_each_member's_sign": {"agree": 3, "disagree": 0, "too_close_to_tell": 1}, "on_each_pair's_order": {"agree": 6, "disagree": 0}, "mean_difference": -0.113, "mean_absolute_difference_as_percent_of_the_mean_size": 27.4, "mean_absolute_difference_in_changes_between_members_as_percent_of_their_mean_size": 6.1}, "RPBE against r²SCAN": {"on_each_member's_sign": {"agree": 3, "disagree": 0, "too_close_to_tell": 1}, "on_each_pair's_order": {"agree": 6, "disagree": 0}, "mean_difference": -0.0675, "mean_absolute_difference_as_percent_of_the_mean_size": 16.5, "mean_absolute_difference_in_changes_between_members_as_percent_of_their_mean_size": 9.8}}}, {"quantity": "activation energy of that mover's dilute flux in the easiest direction less the perfect crystal's, in eV (with the segregation energy counted)", "methods_and_checks": ["r²SCAN forms and saddles in the DFT code, from a learned potential's search, with the other methods as single points on those structures, scaled to their own lattices. They're at 0 K, with one defect in a small periodic cell. Each migration barrier counts from the lowest state in its own cell, so a boundary that binds the mover can have a higher one than the crystal and still carry more. A migration barrier leaves out the cost of forming the defect. Antisites weren't sought beside a guest, while one of the host's own defects stands for any small group that was found with that atom less or more. Too few measurements could be compared to pass or fail our migration barriers in conducting compounds. The mean error of r²SCAN was 1.56 eV for 3 loosely measured activation energies of guests in films of TiN (205% of their size, with all of ours too high). Such measurements disagree widely, and a film may have open gaps between its grains. "], "members": [{"member": "(011) twin boundary", "r²SCAN": -0.3, "PBEsol": -0.47, "RPBE": -0.32}, {"member": "(101) twin boundary", "r²SCAN": -0.32, "PBEsol": -0.34, "RPBE": -0.3}, {"member": "(110) twin boundary", "r²SCAN": -0.24, "PBEsol": -0.37, "RPBE": -0.28}, {"member": "(111) twin boundary", "note": "At the boundary a lone Si vacancy's lowest route passes through antisites in r²SCAN. Those weren't sought systematically beside the guest, so the guest's barrier may be too high, and its values don't compare with that vacancy's.", "r²SCAN": 0.16, "PBEsol": -0.28, "RPBE": -0.01}], "agreement": {"margin": 0.05, "all methods": {"on_each_member's_sign": {"agree": 3, "disagree": 1}, "on_each_pair's_order": {"agree": 3, "disagree": 0, "too_close_to_tell": 3}}, "PBEsol against r²SCAN": {"on_each_member's_sign": {"agree": 3, "disagree": 1}, "on_each_pair's_order": {"agree": 4, "disagree": 0, "too_close_to_tell": 2}, "mean_difference": -0.19, "mean_absolute_difference_as_percent_of_the_mean_size": 74.5, "mean_absolute_difference_in_changes_between_members_as_percent_of_their_mean_size": 86.7}, "RPBE against r²SCAN": {"on_each_member's_sign": {"agree": 3, "disagree": 0, "too_close_to_tell": 1}, "on_each_pair's_order": {"agree": 3, "disagree": 0, "too_close_to_tell": 3}, "mean_difference": -0.0525, "mean_absolute_difference_as_percent_of_the_mean_size": 24.5, "mean_absolute_difference_in_changes_between_members_as_percent_of_their_mean_size": 39.3}}}]}